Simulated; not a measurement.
{"formula": "La7SnCl12", "space_group": "R-3", "property": "plasma frequency and Fermi velocity", "method": {"name": "r²SCAN+rVV10", "program": "The DFT code and BoltzTraP2 26.3.1", "known_error": "In our tests on 28 metals, its plasma frequencies missed the measured ones by 13% in the median and were mostly too high, most of all in the magnets Fe and FeSn, at 1.7 and 2.6 times the measured."}, "notes": ["BoltzTraP2 interpolated the bands from 192 irreducible k-points. The sums over the Fermi surface are at 300 K, without spin–orbit coupling. The plasma frequency is Drude's, unscreened. All electrons are taken to have one mean free path λ, which isn't calculated. Correlations that make electrons heavier are left out."], "caution": "Some of these results are doubtful; see the notes after them.", "values": {"plasma_frequency_eV": 1.19, "rms_fermi_velocity_1e5_m_per_s": 4.23, "resistivity_times_mean_free_path_1e-16_ohm_m2": 147, "lowest_plasma_frequency_eV": 0.1, "highest_plasma_frequency_eV": 2.06, "resistivity_times_mean_free_path_along_best_axis_1e-16_ohm_m2": 49.1, "resistivity_times_mean_free_path_along_worst_axis_1e-16_ohm_m2": null}, "structure": {"cell": {"a": 16.224, "c": 7.805}, "sites": [["La", "3a", 0, 0, 0], ["La", "18f", 0.0491, 0.1831, 0.266], ["Sn", "3b", 0, 0, 0.5], ["Cl", "18f", 0.051, 0.5995, 0.1548], ["Cl", "18f", 0.0528, 0.1957, 0.8786]], "relaxed_in": "r²SCAN+rVV10", "starting_structure": "a guess, made by putting other elements into a known structure and scaling its cell"}, "ground_state": {"method": "r²SCAN+rVV10", "program": "dft", "energy_above_hull_meV_per_atom": 87, "magnetic_order": "none", "kind_of_order_is_decided_in_this_method": false}, "notes_on_the_results": {"notes": ["The plasma frequency is 0.10 eV in the ab plane and 2.06 along c, with a root mean square of 1.19. On their own k-mesh, these sums have 0.090 states per eV and atom at the Fermi level.", "The resistivity times λ is 20000 × 10⁻¹⁶ Ω m² in the ab plane and 49.1 along c, with a harmonic mean of 147. A product of over 999 isn't given as a value, since it is only rough, and the k-mesh's noise can make it far too low.", "A plasma frequency under 0.2 eV may be mostly the k-mesh's noise.", "Its free electrons move almost only along one direction. Such a metal often opens a gap by a Peierls distortion, which needs a larger cell or less symmetry than the relaxation allows.", "The remaining notes are on the crystal's structure and ground state.", "The crystal's relaxation moved far from the starting structure.", "A rougher run with a net moment of 2 μB held in the primitive cell lay 8.8 meV per atom lower, so a state with moments probably lies lower."]}, "run_times": {"this_property": ["r²SCAN+rVV10 single point with band energies, 5 runs (20 atoms, 80 k-points): from 31 s (bands at 28 k-points) to 93 s (bands at 320 k-points) on 16 vCPUs (Intel Xeon), summing to 5.3 min.", "BoltzTraP2, band interpolation and Boltzmann transport, 3 runs (20 atoms, 5 bands): from 2 s (62 irreducible k-points) to 4 s (192 irreducible k-points) on 4 vCPUs (AMD EPYC), summing to 10 s.", "Together these used 86 vCPU-minutes."]}}